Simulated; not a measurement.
{"material": "I4/mmm BaO₂(001) on F-43m AlAs(100)", "family": "junctions of semiconductors and insulators", "design": {"substrate": "AlAs", "film": "BaO2", "fit": 1}, "method": "One abrupt interface between two stoichiometric slabs in vacuum, at 0 K, with the film strained to the substrate. Indices are on the axes of each space group's standard setting. Each crystal was relaxed beforehand in r²SCAN+rVV10 in VASP. The learned potential PET-MAD ranked its faces and endings, and with D3 chose the arrangement, and but for magnetic metals and some other magnets set the film's thinning and inner displacements and each slab's far face, which DFT holds as they are. r²SCAN+rVV10 in our DFT code (PAW, 480 eV, dipole correction) relaxed up to 6 Å on each side of the interface, and the same atoms of each slab alone, for up to three pairs of endings. The values are those of the pair with the highest work of separation less the cost of its two cuts, which is the potential's less what the bare slabs gain in DFT. Band edges are those of the unstrained bulk crystals in HSE06, plus any spin–orbit shift from r²SCAN in VASP, lined up by the atoms' potentials in each slab's middle, and followed to the interface along any field there.", "check_against_measurements": {"summary": "The valence offsets were compared with published measurements on 103 pairs, whatever face was measured, and the conduction offsets on 40, many of them derived from measured gaps. They were 0.91 and 0.93 eV off (root mean square). Half of the valence offsets were within 0.38 eV, but 19 missed by over 1 eV, and the worst by 3.9 eV. Sorted afterwards, those with a face that is said to be made neutral by a partly filled plane, or with a warning of a field, did no better than predicting no change, and those with a gap of over 6 eV were about 1.2 eV off. The work and the dipole are unchecked. About a fifth of the library was added after this comparison: most of its magnets, ordered alloys and semimetals, every crystal of over 24 atoms, and those with Pr, Nd or a noble gas.", "properties": {"valence offset": {"bar": "missed, with a mean error in a change of 0.92 eV, against a bar of 0.35 and 1.76 for predicting no change", "least_change_taken_as_resolved": "0.95 eV"}, "conduction offset": {"bar": "missed, with a mean error in a change of 0.70 eV, against a bar of 0.35 and 1.42 for predicting no change", "least_change_taken_as_resolved": "0.95 eV"}}}, "known_limit": "Our DFT code often warns that a k-mesh, which is shifted off Γ, lacks the crystal's symmetry. For 107 bulk crystals with that warning, the HSE06 gaps were within 0.1 eV of VASP's. Its effect on the slabs is untested.", "warnings": ["Nothing tests how far the two crystals would react in time, or whether this interface could be grown. Other faces, endings or oxygen contents can give very different values."], "caution": "Some of these results are doubtful; see the notes after them.", "substrate": {"formula": "AlAs", "space_group": "F-43m", "lattice_lengths_A": [5.667, 5.667, 5.667], "face": "(100)", "cells_in_the_ending": 2, "outer_planes_before_relaxing": "Al, As₂ at 1.4 Å, Al₂ at 2.8 Å", "on_the_relaxed_bare_face": "each element's outermost atom lies at a depth of 0.0 Å for As and 0.1 Å for Al", "hse06_gap_eV": 1.98, "r2scan_rvv10_gap_without_spin_orbit_coupling_eV": 1.76, "spin_orbit_coupling_included": true, "bare_ionisation_energy_eV": 5.74, "bare_electron_affinity_eV": 3.76}, "film": {"formula": "BaO2", "space_group": "I4/mmm", "lattice_lengths_A": [3.79, 3.79, 6.813], "face": "(001)", "cells_in_the_ending": 1, "outer_planes_before_relaxing": "O, Ba at 0.7 Å, O at 1.5 Å", "on_the_relaxed_bare_face": "each element's outermost atom lies at a depth of 0.0 Å for O and 0.8 Å for Ba", "note": "The lattice lengths are the unstrained crystal's, and the bare levels the strained film's.", "hse06_gap_eV": 3.86, "r2scan_rvv10_gap_without_spin_orbit_coupling_eV": 2.68, "spin_orbit_coupling_included": true, "bare_ionisation_energy_eV": 5.54, "bare_electron_affinity_eV": 1.68}, "fit": "9 cells of BaO₂(001) on 8 of AlAs(100), with [010] along [001], in 128.5 Å² and 274 atoms; the film is strained by −0.3% and −0.3% in the plane and +0.4% along its normal", "values": {"valence_offset_eV": -0.59, "conduction_offset_eV": 1.28, "work_of_separation_J_per_m2": 1.03, "shortest_distance_across_A": 1.67, "interface_dipole_eV": -0.79, "alignment": "straddling (type I), with the lower conduction edge in AlAs and the higher valence edge in AlAs"}, "standard_errors": {}, "definitions": {"valence_offset_eV": "The film's valence edge less the substrate's.", "conduction_offset_eV": "The film's conduction edge less the substrate's.", "work_of_separation_J_per_m2": "The energy to part the interface into two relaxed slabs, with the film still strained.", "shortest_distance_across_A": "The shortest distance between an atom of the substrate and one of the film.", "interface_dipole_eV": "How far joining raises the film's levels against the substrate's, from where a common vacuum level puts them."}, "search": ["the learned potential PET-MAD, with D3's dispersion, relaxed 32 placings of 2 pairs of endings, and has a work of separation of 1.11 J/m² for this one", "AlAs(100) is made neutral by a partly filled outer plane, and ends, before relaxing and in 2 cells of its face, in Al, As₂ at 1.4 Å, Al₂ at 2.8 Å", "BaO₂ ends, before relaxing and in one cell of its face, in O, Ba at 0.7 Å, O at 1.5 Å"], "other_endings": ["in the same DFT with AlAs ending in As, Al₂ at 1.4 Å, As₂ at 2.8 Å, which ranks 1.10 J/m² behind: valence offset +0.44 eV, conduction offset +2.32 eV, dipole −0.68 eV and work of separation 0.25 J/m², with a bare ionisation energy of 6.66 eV for AlAs and O–As nearest across (its joined cell's furthest atom, of Al, moved 0.58 Å; less sure, for states deep in a bare slab's gap)"], "bonding": "shortest distance across 1.67 Å (O–Al, the film's atom first); contacts within 1.17 times their covalent radii and 0.7 Å of both atoms' shortest: O–Al 3.9 per nm² at 1.67–1.87 Å, O–As 1.6 per nm² at 1.92–1.93 Å, Ba–As 3.1 per nm² at 3.69–3.83 Å", "structure": {"cell_A": [[8.015, 8.015, 0.0], [-8.015, 8.015, 0.0], [0.0, 0.0, 51.84]], "symbols": "Al As As Al Al As As Al Al As As Al Al As As Al Al As As Al Al As As Al Al As As Al Al As As Al Al As As Al Al As As Al Al As As Al Al As As Al Al As As Al Al As As Al Al As As Al Al As As Al Al As As Al Al As As Al Al As As Al Al As As Al Al As As Al Al As As Al Al As As Al Al As As Al Al As As Al Al As As Al Al As As Al Al As As Al O Ba O O Ba O O Ba O O Ba O O Ba O O Ba O O Ba O O Ba O O Ba O O Ba O O Ba O O Ba O O Ba O O Ba O O Ba O O Ba O O Ba O O Ba O O Ba O O Ba O O Ba O O Ba O O Ba O O Ba O O Ba O O Ba O O Ba O O Ba O O Ba O O Ba O O Ba O O Ba O O Ba O O Ba O O Ba O O Ba O O Ba O O Ba O O Ba O O Ba O O Ba O O Ba O O Ba O O Ba O O Ba O O Ba O O Ba O O Ba O O Ba O O Ba O O Ba O O Ba O O Ba O O Ba O", "substrate_atoms": 112, "positions_from_the_learned_potential_A": [[-2.0, 6.01, 6.83], [-2.0, 3.73, 6.65], [2.0, 4.29, 6.65], [4.01, 12.02, 8.12], [-0.0, 4.0, 8.12], [-0.02, 6.01, 9.57], [0.01, 2.0, 9.57], [-2.0, 6.01, 10.98], [-2.0, 2.0, 10.98], [-2.0, 4.01, 12.4], [2.0, 4.01, 12.4], [-0.0, 0.0, 13.82], [0.0, 4.01, 13.82], [-0.0, 6.01, 15.23], [0.0, 2.0, 15.23], [-2.0, 6.01, 16.65], [-2.0, 2.0, 16.65], [-2.0, 4.01, 18.07], [2.0, 4.01, 18.07], [-0.0, 0.01, 19.46], [-0.0, 3.98, 19.49], [-0.01, 5.98, 20.88], [-0.01, 1.96, 20.92], [2.03, 2.13, 22.33], [1.93, 5.96, 22.38], [-2.21, 4.01, 23.86], [2.22, 4.01, 23.84], [0.01, 3.66, 24.66], [-6.01, 10.02, 6.83], [-6.01, 7.74, 6.65], [-2.0, 8.3, 6.65], [0.0, 16.03, 8.12], [-4.01, 8.01, 8.12], [-4.02, 10.02, 9.57], [-3.99, 6.01, 9.57], [-6.01, 10.02, 10.98], [-6.01, 6.01, 10.98], [-6.01, 8.01, 12.4], [-2.0, 8.01, 12.4], [4.01, 12.02, 13.82], [-4.01, 8.01, 13.82], [-4.01, 10.02, 15.23], [-4.01, 6.01, 15.23], [-6.01, 10.02, 16.65], [-6.01, 6.01, 16.65], [-6.01, 8.01, 18.07], [-2.0, 8.01, 18.07], [-4.0, 4.0, 19.5], [-4.0, 8.03, 19.49], [-3.98, 10.02, 20.91], [-3.94, 6.02, 20.89], [-1.94, 5.96, 22.4], [-1.95, 10.08, 22.36], [-6.44, 7.97, 23.56], [-1.73, 8.03, 23.79], [-4.03, 7.86, 23.81], [2.01, 10.02, 6.83], [2.0, 7.74, 6.65], [6.01, 8.3, 6.65], [0.0, 8.01, 8.12], [4.01, 8.01, 8.12], [3.99, 10.02, 9.57], [4.02, 6.01, 9.57], [2.0, 10.02, 10.98], [2.0, 6.01, 10.98], [2.0, 8.01, 12.4], [6.01, 8.01, 12.4], [-4.01, 12.02, 13.82], [4.01, 8.01, 13.82], [4.01, 10.02, 15.23], [4.01, 6.01, 15.23], [2.0, 10.02, 16.65], [2.0, 6.01, 16.65], [2.0, 8.01, 18.07], [6.01, 8.01, 18.07], [4.01, 4.01, 19.5], [4.0, 8.03, 19.49], [3.97, 10.02, 20.92], [3.95, 6.03, 20.9], [-2.01, 13.89, 22.26], [-2.04, 2.11, 22.36], [1.71, 8.03, 23.78], [6.45, 7.97, 23.65], [4.02, 7.87, 23.75], [-2.0, 14.03, 6.83], [-2.0, 11.74, 6.65], [2.0, 12.31, 6.65], [-4.01, 12.02, 8.12], [-0.0, 12.02, 8.12], [-0.02, 14.02, 9.57], [0.01, 10.01, 9.57], [-2.0, 14.03, 10.98], [-2.0, 10.02, 10.98], [-2.0, 12.02, 12.4], [2.0, 12.02, 12.4], [-0.0, 8.01, 13.82], [-0.0, 12.02, 13.82], [-0.0, 14.03, 15.23], [0.0, 10.02, 15.23], [6.01, 6.01, 16.65], [-2.0, 10.02, 16.65], [-2.0, 12.02, 18.07], [2.0, 12.02, 18.07], [-0.0, 8.0, 19.5], [-0.0, 12.01, 19.47], [0.0, 14.04, 20.83], [-0.01, 10.02, 20.86], [1.93, 10.09, 22.37], [2.03, 13.86, 22.24], [-2.2, 12.04, 23.79], [2.18, 12.04, 23.81], [-0.01, 12.84, 24.4], [0.05, 5.9, 45.19], [-2.62, 5.9, 44.43], [-5.29, 5.9, 43.7], [-2.62, 5.91, 41.79], [-5.29, 5.91, 41.05], [-2.62, 5.91, 40.31], [0.06, 5.91, 38.38], [-2.62, 5.91, 37.64], [-5.29, 5.91, 36.89], [-2.62, 5.91, 34.96], [-5.29, 5.91, 34.21], [-2.62, 5.91, 33.47], [0.06, 5.91, 31.54], [-2.63, 5.91, 30.78], [-5.23, 5.87, 30.07], [-2.61, 5.86, 28.17], [-5.32, 5.9, 27.34], [-2.6, 5.95, 26.7], [2.72, 8.57, 45.19], [0.05, 8.57, 44.43], [-2.62, 8.57, 43.7], [0.05, 8.58, 41.79], [-2.62, 8.58, 41.05], [0.06, 8.58, 40.31], [2.73, 8.58, 38.38], [0.06, 8.58, 37.64], [-2.62, 8.58, 36.89], [0.06, 8.58, 34.96], [-2.62, 8.58, 34.21], [0.06, 8.58, 33.47], [2.73, 8.58, 31.54], [0.06, 8.58, 30.82], [-2.58, 8.58, 30.07], [0.06, 8.69, 28.24], [-2.71, 8.59, 27.44], [0.05, 8.71, 26.76], [-2.62, 3.23, 45.19], [2.72, 11.24, 44.43], [0.05, 11.25, 43.7], [2.72, 11.25, 41.79], [0.05, 11.25, 41.05], [2.73, 11.25, 40.31], [-2.62, 3.24, 38.38], [2.73, 11.25, 37.64], [0.06, 11.25, 36.89], [2.73, 11.25, 34.96], [0.06, 11.25, 34.21], [2.73, 11.25, 33.47], [-2.62, 3.24, 31.54], [2.74, 11.25, 30.79], [0.05, 11.18, 30.08], [2.79, 11.24, 28.21], [0.06, 11.38, 27.53], [2.77, 11.21, 26.73], [2.72, 3.23, 45.19], [0.05, 3.23, 44.43], [-2.62, 3.23, 43.7], [0.05, 3.24, 41.79], [-2.62, 3.23, 41.05], [0.06, 3.24, 40.31], [2.73, 3.24, 38.38], [0.06, 3.24, 37.64], [-2.62, 3.24, 36.89], [0.06, 3.24, 34.96], [-2.62, 3.24, 34.21], [0.06, 3.24, 33.47], [2.73, 3.24, 31.54], [0.05, 3.21, 30.94], [-2.53, 3.27, 30.06], [0.04, 3.8, 26.55], [-2.66, 3.18, 27.34], [0.02, 2.41, 25.98], [5.4, 5.9, 45.19], [2.72, 5.9, 44.43], [0.05, 5.9, 43.7], [2.72, 5.91, 41.79], [0.05, 5.91, 41.05], [2.73, 5.91, 40.31], [5.4, 5.91, 38.38], [2.73, 5.91, 37.64], [0.06, 5.91, 36.89], [2.73, 5.91, 34.96], [0.06, 5.91, 34.21], [2.73, 5.91, 33.47], [5.4, 5.91, 31.54], [2.74, 5.91, 30.78], [0.05, 5.85, 30.06], [2.7, 5.86, 28.18], [0.05, 6.23, 27.4], [2.7, 5.94, 26.7], [0.05, 0.56, 45.19], [5.4, 8.57, 44.43], [2.72, 8.57, 43.7], [5.39, 8.58, 41.79], [2.72, 8.58, 41.05], [5.4, 8.58, 40.31], [0.06, 0.57, 38.38], [5.4, 8.58, 37.64], [2.73, 8.58, 36.89], [5.4, 8.58, 34.96], [2.73, 8.58, 34.21], [5.4, 8.58, 33.47], [0.06, 0.57, 31.54], [5.41, 8.56, 30.6], [2.69, 8.58, 30.07], [5.42, 8.63, 28.0], [2.82, 8.58, 27.43], [5.15, 7.79, 25.06], [-2.62, 8.57, 45.19], [-5.29, 8.57, 44.43], [0.05, 0.56, 43.7], [-5.29, 8.58, 41.79], [0.05, 0.56, 41.05], [-5.29, 8.58, 40.31], [-2.62, 8.58, 38.38], [-5.29, 8.58, 37.64], [0.06, 0.57, 36.89], [-5.29, 8.58, 34.96], [0.06, 0.57, 34.21], [-5.29, 8.58, 33.47], [-2.62, 8.58, 31.54], [-5.3, 8.56, 30.6], [0.05, 0.67, 30.06], [-5.31, 8.63, 28.0], [0.06, 0.07, 27.35], [-5.24, 7.81, 25.06], [0.05, 11.24, 45.19], [-2.62, 11.24, 44.43], [2.72, 3.23, 43.7], [-2.62, 11.25, 41.79], [2.72, 3.23, 41.05], [-2.62, 11.25, 40.31], [0.06, 11.25, 38.38], [-2.62, 11.25, 37.64], [2.73, 3.24, 36.89], [-2.62, 11.25, 34.96], [2.73, 3.24, 34.21], [-2.62, 11.25, 33.47], [0.06, 11.25, 31.54], [-2.63, 11.26, 30.79], [2.63, 3.27, 30.06], [-2.69, 11.25, 28.21], [2.76, 3.19, 27.33], [-2.67, 11.21, 26.72], [-5.29, 5.9, 45.19], [0.05, 13.91, 44.43], [5.4, 5.9, 43.7], [0.05, 13.92, 41.79], [5.4, 5.91, 41.05], [0.06, 13.92, 40.31], [-5.29, 5.91, 38.38], [0.06, 13.92, 37.64], [5.4, 5.91, 36.89], [0.06, 13.92, 34.96], [5.4, 5.91, 34.21], [0.06, 13.92, 33.47], [-5.29, 5.91, 31.54], [0.06, 13.92, 30.76], [5.34, 5.87, 30.06], [0.08, 13.82, 28.36], [5.44, 5.91, 27.32], [-0.04, 13.89, 25.71]], "relaxed_positions_A": [[-2.0, 6.01, 6.83], [-2.0, 3.73, 6.65], [2.0, 4.29, 6.65], [4.01, 12.02, 8.12], [-0.0, 4.0, 8.12], [-0.02, 6.01, 9.57], [0.01, 2.0, 9.57], [-2.0, 6.01, 10.98], [-2.0, 2.0, 10.98], [-2.0, 4.01, 12.4], [2.0, 4.01, 12.4], [0.0, 0.0, 13.82], [0.0, 4.01, 13.82], [0.0, 6.01, 15.23], [0.0, 2.0, 15.23], [-2.0, 6.01, 16.65], [-2.0, 2.0, 16.65], [-2.0, 4.01, 18.07], [2.0, 4.01, 18.07], [-0.0, 0.02, 19.47], [-0.0, 3.97, 19.5], [-0.01, 5.98, 20.89], [-0.01, 1.96, 20.96], [2.05, 2.12, 22.35], [1.93, 6.02, 22.38], [-2.2, 4.04, 23.86], [2.22, 4.05, 23.84], [0.02, 3.66, 24.75], [-6.01, 10.02, 6.83], [-6.01, 7.74, 6.65], [-2.0, 8.3, 6.65], [0.0, 16.03, 8.12], [-4.01, 8.01, 8.12], [-4.02, 10.02, 9.57], [-3.99, 6.01, 9.57], [-6.01, 10.02, 10.98], [-6.01, 6.01, 10.98], [-6.01, 8.01, 12.4], [-2.0, 8.01, 12.4], [4.01, 12.02, 13.82], [-4.01, 8.01, 13.82], [-4.01, 10.02, 15.23], [-4.01, 6.01, 15.23], [-6.01, 10.02, 16.65], [-6.01, 6.01, 16.65], [-6.01, 8.01, 18.07], [-2.0, 8.01, 18.07], [-4.01, 4.01, 19.49], [-4.01, 8.02, 19.48], [-3.99, 10.03, 20.9], [-3.96, 6.02, 20.9], [-1.95, 6.0, 22.39], [-1.97, 10.04, 22.34], [-6.45, 7.97, 23.63], [-1.73, 8.04, 23.84], [-4.03, 7.87, 23.83], [2.01, 10.02, 6.83], [2.0, 7.74, 6.65], [6.01, 8.3, 6.65], [0.0, 8.01, 8.12], [4.01, 8.01, 8.12], [3.99, 10.02, 9.57], [4.02, 6.01, 9.57], [2.0, 10.02, 10.98], [2.0, 6.01, 10.98], [2.0, 8.01, 12.4], [6.01, 8.01, 12.4], [-4.01, 12.02, 13.82], [4.01, 8.01, 13.82], [4.01, 10.02, 15.23], [4.01, 6.01, 15.23], [2.0, 10.02, 16.65], [2.0, 6.01, 16.65], [2.0, 8.01, 18.07], [6.01, 8.01, 18.07], [4.01, 4.01, 19.49], [4.0, 8.04, 19.49], [3.96, 10.04, 20.93], [3.94, 6.04, 20.89], [-2.03, 13.9, 22.24], [-2.07, 2.11, 22.38], [1.69, 8.05, 23.83], [6.43, 7.95, 23.69], [3.99, 7.88, 23.75], [-2.0, 14.03, 6.83], [-2.0, 11.74, 6.65], [2.0, 12.31, 6.65], [-4.01, 12.02, 8.12], [-0.0, 12.02, 8.12], [-0.02, 14.02, 9.57], [0.01, 10.01, 9.57], [-2.0, 14.03, 10.98], [-2.0, 10.02, 10.98], [-2.0, 12.02, 12.4], [2.0, 12.02, 12.4], [0.0, 8.01, 13.82], [0.0, 12.02, 13.82], [0.0, 14.03, 15.23], [0.0, 10.02, 15.23], [6.01, 6.01, 16.65], [-2.0, 10.02, 16.65], [-2.0, 12.02, 18.07], [2.0, 12.02, 18.07], [-0.0, 8.01, 19.49], [-0.0, 12.01, 19.46], [-0.01, 14.03, 20.83], [-0.01, 10.03, 20.87], [1.93, 10.06, 22.37], [2.01, 13.89, 22.25], [-2.2, 12.02, 23.78], [2.11, 12.05, 23.83], [-0.07, 12.96, 24.46], [0.08, 5.89, 45.21], [-2.6, 5.89, 44.46], [-5.27, 5.89, 43.72], [-2.6, 5.9, 41.81], [-5.27, 5.9, 41.07], [-2.59, 5.9, 40.33], [0.08, 5.9, 38.4], [-2.59, 5.9, 37.66], [-5.26, 5.9, 36.91], [-2.59, 5.9, 34.98], [-5.26, 5.9, 34.24], [-2.59, 5.9, 33.49], [0.08, 5.9, 31.56], [-2.6, 5.91, 30.83], [-5.2, 5.87, 30.09], [-2.58, 5.87, 28.18], [-5.28, 5.91, 27.39], [-2.56, 5.94, 26.7], [2.75, 8.56, 45.21], [0.08, 8.56, 44.46], [-2.6, 8.56, 43.72], [0.08, 8.57, 41.81], [-2.6, 8.57, 41.07], [0.08, 8.57, 40.33], [2.75, 8.57, 38.4], [0.08, 8.57, 37.66], [-2.59, 8.57, 36.91], [0.08, 8.57, 34.98], [-2.59, 8.57, 34.24], [0.08, 8.57, 33.49], [2.75, 8.57, 31.56], [0.08, 8.57, 30.86], [-2.56, 8.56, 30.09], [0.08, 8.68, 28.23], [-2.67, 8.58, 27.47], [0.08, 8.68, 26.76], [-2.6, 3.22, 45.21], [2.75, 11.23, 44.46], [0.08, 11.24, 43.72], [2.75, 11.24, 41.81], [0.08, 11.24, 41.07], [2.75, 11.24, 40.33], [-2.59, 3.23, 38.4], [2.75, 11.24, 37.66], [0.08, 11.24, 36.91], [2.75, 11.24, 34.98], [0.08, 11.24, 34.24], [2.75, 11.24, 33.49], [-2.59, 3.23, 31.56], [2.76, 11.25, 30.83], [0.07, 11.17, 30.1], [2.82, 11.22, 28.22], [0.08, 11.32, 27.56], [2.78, 11.21, 26.74], [2.75, 3.22, 45.21], [0.08, 3.22, 44.46], [-2.6, 3.22, 43.72], [0.08, 3.23, 41.81], [-2.6, 3.22, 41.07], [0.08, 3.23, 40.33], [2.75, 3.23, 38.4], [0.08, 3.23, 37.66], [-2.59, 3.23, 36.91], [0.08, 3.23, 34.98], [-2.59, 3.23, 34.24], [0.08, 3.23, 33.49], [2.75, 3.23, 31.56], [0.08, 3.22, 30.99], [-2.5, 3.26, 30.08], [0.06, 3.76, 26.61], [-2.64, 3.17, 27.42], [0.02, 2.37, 26.0], [5.42, 5.89, 45.21], [2.75, 5.89, 44.46], [0.08, 5.89, 43.72], [2.75, 5.9, 41.81], [0.08, 5.9, 41.07], [2.75, 5.9, 40.33], [5.42, 5.9, 38.4], [2.75, 5.9, 37.66], [0.08, 5.9, 36.91], [2.75, 5.9, 34.98], [0.08, 5.9, 34.24], [2.75, 5.9, 33.49], [5.42, 5.9, 31.56], [2.76, 5.91, 30.82], [0.08, 5.84, 30.08], [2.73, 5.87, 28.18], [0.08, 6.2, 27.47], [2.71, 5.92, 26.7], [0.08, 0.55, 45.21], [5.42, 8.56, 44.46], [2.75, 8.56, 43.72], [5.42, 8.57, 41.81], [2.75, 8.57, 41.07], [5.42, 8.57, 40.33], [0.08, 0.56, 38.4], [5.42, 8.57, 37.66], [2.75, 8.57, 36.91], [5.42, 8.57, 34.98], [2.75, 8.57, 34.24], [5.42, 8.57, 33.49], [0.08, 0.56, 31.56], [5.42, 8.56, 30.66], [2.71, 8.56, 30.09], [5.45, 8.61, 28.01], [2.84, 8.57, 27.45], [5.1, 7.73, 25.06], [-2.6, 8.56, 45.21], [-5.27, 8.56, 44.46], [0.08, 0.55, 43.72], [-5.27, 8.57, 41.81], [0.08, 0.55, 41.07], [-5.26, 8.57, 40.33], [-2.59, 8.57, 38.4], [-5.26, 8.57, 37.66], [0.08, 0.56, 36.91], [-5.26, 8.57, 34.98], [0.08, 0.56, 34.24], [-5.26, 8.57, 33.49], [-2.59, 8.57, 31.56], [-5.27, 8.56, 30.67], [0.08, 0.64, 30.08], [-5.27, 8.63, 28.02], [0.09, 0.12, 27.47], [-5.21, 7.74, 25.09], [0.08, 11.23, 45.21], [-2.6, 11.23, 44.46], [2.75, 3.22, 43.72], [-2.6, 11.24, 41.81], [2.75, 3.22, 41.07], [-2.59, 11.24, 40.33], [0.08, 11.24, 38.4], [-2.59, 11.24, 37.66], [2.75, 3.23, 36.91], [-2.59, 11.24, 34.98], [2.75, 3.23, 34.24], [-2.59, 11.24, 33.49], [0.08, 11.24, 31.56], [-2.6, 11.25, 30.83], [2.65, 3.26, 30.08], [-2.67, 11.24, 28.21], [2.79, 3.19, 27.41], [-2.63, 11.22, 26.73], [-5.27, 5.89, 45.21], [0.08, 13.9, 44.46], [5.42, 5.89, 43.72], [0.08, 13.91, 41.81], [5.42, 5.9, 41.07], [0.08, 13.91, 40.33], [-5.26, 5.9, 38.4], [0.08, 13.91, 37.66], [5.42, 5.9, 36.91], [0.08, 13.91, 34.98], [5.42, 5.9, 34.24], [0.08, 13.91, 33.49], [-5.26, 5.9, 31.56], [0.08, 13.9, 30.8], [5.38, 5.87, 30.08], [0.18, 13.78, 28.32], [5.45, 5.92, 27.32], [-0.16, 14.09, 25.68]], "largest_force_eV_per_A": 0.05}, "notes_on_the_results": {"warnings": ["AlAs's bare levels, and so the dipole, are those of its partly filled plane, and may be far from a real surface's. So may the line-up, where the crystals hardly bond.", "The joined cell has next to no gap in r²SCAN, so the offsets depend on how the states there are filled.", "The joined cell has rearranged, moving an atom of Al in AlAs by 1.4 Å and an atom of O in BaO₂ by 1.8 Å, and another search could end elsewhere.", "The crystals have begun to react or mix, and the values include that. These atoms have lost at least half of their shortest bonds to their own crystal, and are bonded to the other: 3 O of BaO₂ (from O to Al).", "Alone, the slab of AlAs has rearranged, moving an atom of Al by 1.4 Å, much as in the joined cell. Its bare levels are that slab's, and the work is measured against it."]}, "run_times": ["structure search with the learned potential PET-MAD and D3 (274 atoms): 777 s on 16 vCPUs (AMD EPYC).", "r²SCAN+rVV10 potentials and edges of a bulk crystal in our DFT code, 2 runs (2 to 3 atoms): 4 s each on 16 vCPUs (AMD EPYC, Intel Xeon).", "HSE06 band edges of a bulk crystal in our DFT code, 2 runs (2 to 3 atoms): 6 to 8 s each on 16 vCPUs (AMD EPYC).", "r²SCAN+rVV10 relaxation of a slab in our DFT code, 5 runs (112 to 274 atoms): 143 to 3,130 s each on 16 vCPUs (AMD EPYC, Intel Xeon).", "r²SCAN+rVV10 single point of a slab in our DFT code, 5 runs (112 to 274 atoms): 56 to 614 s each on 16 vCPUs (AMD EPYC, Intel Xeon)."]}